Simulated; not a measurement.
{"series": "Adsorption of N on β-Ga₂O₃(010)", "what_changes": "how the surface is ended", "about": "These values are gathered from the members' own records, and the series may have further members that aren't given here. A pair of members is compared in the methods that have both. The methods disagree on it if two put it in opposite orders, each by more than any stated margin, and it's otherwise too close to tell if one is within that margin. Signs are counted likewise. A percentage is null where the mean size is within the margin. Agreement between methods doesn't show that they're right.", "quantities": [{"quantity": "adsorption energy, in eV", "methods_and_checks": ["Plane-wave PAW DFT, with one adsorbate in a periodic slab's cell. A learned potential proposed the poses, r²SCAN+rVV10 relaxed the best, and the other functionals took its lowest structure, which they relaxed again on metals and left as it was elsewhere, so another form may be lower in them. Each value is for the lowest structure found in which the adsorbate stays whole, counted from the clean slab and the free adsorbate, and is negative for binding. A member that reacted in every start, or in effect in its lowest structure, is missing. Reactions weren't searched for and no barrier was calculated, so a member with no remark on a lower product may be only metastable too. Members can also differ in their cell, as each one's coverage shows, and unlike surfaces in their slab's thickness and in how fully they're ended."], "members": [{"member": "bare β-Ga₂O₃(010)", "note": "0.7 per nm²; N bonded to the surface's O at 1.33 Å, with 2 Ga–O bonds of the slab opened; counted from a metastable form of the clean slab; its class is unchecked against measurements", "r²SCAN+rVV10": -2.31, "rev-vdW-DF2": -2.69, "RPBE-D3": -2.49, "HSE06-D3": -2.37, "ωB97M-V": -2.16}, {"member": "fluorinated β-Ga₂O₃(010), with 2.9 terminal F and 8.7 bridging F per nm²", "note": "0.7 per nm²; N bonded to the surface's Ga at 1.90 Å, with 1 Ga–O and 1 Ga–F bonds of the slab opened, reaching below the outermost atoms; counted from a metastable form of the clean slab; its class is unchecked against measurements", "r²SCAN+rVV10": -1.18, "rev-vdW-DF2": -1.54, "RPBE-D3": -1.34, "HSE06-D3": -1.2, "ωB97M-V": -0.96}, {"member": "hydroxylated β-Ga₂O₃(010), with 5.8 terminal OH and 5.8 bridging OH per nm²", "note": "0.7 per nm²; N bonded to the surface's O at 1.35 Å, with 2 Ga–O bonds of the slab opened, reaching below the outermost atoms; counted from a metastable form of the clean slab; the search also met a lower product of a reaction, at -1.70 eV in r²SCAN+rVV10; its class is unchecked against measurements", "r²SCAN+rVV10": -1.18, "rev-vdW-DF2": -1.56, "RPBE-D3": -1.4, "HSE06-D3": -1.21, "ωB97M-V": -1.01}], "agreement": {"margin": 0.05, "all methods": {"on_each_member's_sign": {"agree": 3, "disagree": 0}, "on_each_pair's_order": {"agree": 2, "disagree": 0, "too_close_to_tell": 1}}, "rev-vdW-DF2 against r²SCAN+rVV10": {"on_each_member's_sign": {"agree": 3, "disagree": 0}, "on_each_pair's_order": {"agree": 2, "disagree": 0, "too_close_to_tell": 1}, "mean_difference": -0.373, "mean_absolute_difference_as_percent_of_the_mean_size": 24.0, "mean_absolute_difference_in_changes_between_members_as_percent_of_their_mean_size": 1.8}, "RPBE-D3 against r²SCAN+rVV10": {"on_each_member's_sign": {"agree": 3, "disagree": 0}, "on_each_pair's_order": {"agree": 2, "disagree": 0, "too_close_to_tell": 1}, "mean_difference": -0.187, "mean_absolute_difference_as_percent_of_the_mean_size": 12.0, "mean_absolute_difference_in_changes_between_members_as_percent_of_their_mean_size": 5.3}, "HSE06-D3 against r²SCAN+rVV10": {"on_each_member's_sign": {"agree": 3, "disagree": 0}, "on_each_pair's_order": {"agree": 2, "disagree": 0, "too_close_to_tell": 1}, "mean_difference": -0.0367, "mean_absolute_difference_as_percent_of_the_mean_size": 2.4, "mean_absolute_difference_in_changes_between_members_as_percent_of_their_mean_size": 3.5}, "ωB97M-V against r²SCAN+rVV10": {"on_each_member's_sign": {"agree": 3, "disagree": 0}, "on_each_pair's_order": {"agree": 2, "disagree": 0, "too_close_to_tell": 1}, "mean_difference": 0.18, "mean_absolute_difference_as_percent_of_the_mean_size": 11.6, "mean_absolute_difference_in_changes_between_members_as_percent_of_their_mean_size": 6.2}}}]}